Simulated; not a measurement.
{"material": "Fm-3m AgCl(111) on R-3m Bi₂Te₃(0001)", "family": "junctions of semiconductors and insulators", "design": {"substrate": "Bi2Te3", "film": "AgCl", "fit": 1}, "method": "One abrupt interface between two stoichiometric slabs in vacuum, at 0 K, with the film strained to the substrate. Indices are on the axes of each space group's standard setting. Each crystal was relaxed beforehand in r²SCAN+rVV10 in VASP. The learned potential PET-MAD ranked its faces and endings, and with D3 chose the arrangement, and but for magnetic metals and some other magnets set the film's thinning and inner displacements and each slab's far face, which DFT holds as they are. r²SCAN+rVV10 in our DFT code (PAW, 480 eV, dipole correction) relaxed up to 6 Å on each side of the interface, and the same atoms of each slab alone, for up to three pairs of endings. The values are those of the pair with the highest work of separation less the cost of its two cuts, which is the potential's less what the bare slabs gain in DFT. Band edges are those of the unstrained bulk crystals in HSE06, plus any spin–orbit shift, lined up by the atoms' potentials in each slab's middle, and followed to the interface along any field there. The spin–orbit shifts of Bi₂Te₃ are HSE06's own, on that build. They're how far the whole zone's edges move, against the mean potential, when the coupling is turned on. The spin–orbit shifts of AgCl are from r²SCAN in VASP.", "check_against_measurements": {"summary": "The valence offsets were compared with published measurements on 103 pairs, whatever face was measured, and the conduction offsets on 40, many of them derived from measured gaps. They were 0.91 and 0.93 eV off (root mean square). Half of the valence offsets were within 0.38 eV, but 19 missed by over 1 eV, and the worst by 3.9 eV. Sorted afterwards, those with a face that is said to be made neutral by a partly filled plane, or with a warning of a field, did no better than predicting no change, and those with a gap of over 6 eV were about 1.2 eV off. The work and the dipole are unchecked. About a fifth of the library was added after this comparison: most of its magnets, ordered alloys and semimetals, every crystal of over 24 atoms, and those with Pr, Nd or a noble gas.", "properties": {"valence offset": {"bar": "missed, with a mean error in a change of 0.92 eV, against a bar of 0.35 and 1.76 for predicting no change", "least_change_taken_as_resolved": "0.95 eV"}, "conduction offset": {"bar": "missed, with a mean error in a change of 0.70 eV, against a bar of 0.35 and 1.42 for predicting no change", "least_change_taken_as_resolved": "0.95 eV"}}}, "known_limit": "Our DFT code often warns that a k-mesh, which is shifted off Γ, lacks the crystal's symmetry. For 107 bulk crystals with that warning, the HSE06 gaps were within 0.1 eV of VASP's. Its effect on the slabs is untested.", "warnings": ["Nothing tests how far the two crystals would react in time, or whether this interface could be grown. Other faces, endings or oxygen contents can give very different values."], "caution": "Some of these results are doubtful; see the notes after them.", "substrate": {"formula": "Bi2Te3", "space_group": "R-3m", "lattice_lengths_A": [4.393, 4.393, 31.582], "face": "(0001)", "cells_in_the_ending": 1, "outer_planes_before_relaxing": "Te, Bi at 1.7 Å", "on_the_relaxed_bare_face": "each element's outermost atom lies at a depth of 0.0 Å for Te and 1.7 Å for Bi", "hse06_gap_eV": 0.08, "r2scan_rvv10_gap_without_spin_orbit_coupling_eV": 0.72, "spin_orbit_coupling_included": true, "bare_ionisation_energy_eV": 5.3, "bare_electron_affinity_eV": 5.21}, "film": {"formula": "AgCl", "space_group": "Fm-3m", "lattice_lengths_A": [5.502, 5.502, 5.502], "face": "(111)", "cells_in_the_ending": 4, "outer_planes_before_relaxing": "Ag₂, Cl₄ at 1.6 Å", "on_the_relaxed_bare_face": "each element's outermost atom lies at a depth of 0.0 Å for Cl and 0.7 Å for Ag", "note": "The lattice lengths are the unstrained crystal's, and the bare levels the strained film's.", "hse06_gap_eV": 2.36, "r2scan_rvv10_gap_without_spin_orbit_coupling_eV": 1.42, "spin_orbit_coupling_included": true, "bare_ionisation_energy_eV": 6.82, "bare_electron_affinity_eV": 4.46}, "fit": "4 cells of AgCl(111) on 3 of Bi₂Te₃(0001), with [1-10] along [10-10], in 50.1 Å² and 101 atoms; the film is strained by −2.2% and −2.2% in the plane and +3.8% along its normal", "values": {"valence_offset_eV": 0.11, "conduction_offset_eV": 2.38, "work_of_separation_J_per_m2": 0.43, "shortest_distance_across_A": 2.84, "interface_dipole_eV": 1.63, "alignment": "a broken gap (type III), with the lower conduction edge in Bi₂Te₃ and the higher valence edge in AgCl"}, "standard_errors": {}, "definitions": {"valence_offset_eV": "The film's valence edge less the substrate's.", "conduction_offset_eV": "The film's conduction edge less the substrate's.", "work_of_separation_J_per_m2": "The energy to part the interface into two relaxed slabs, with the film still strained.", "shortest_distance_across_A": "The shortest distance between an atom of the substrate and one of the film.", "interface_dipole_eV": "How far joining raises the film's levels against the substrate's, from where a common vacuum level puts them."}, "search": ["the learned potential PET-MAD, with D3's dispersion, relaxed 32 placings, and has a work of separation of 0.47 J/m² for this one", "Bi₂Te₃ ends, before relaxing and in one cell of its face, in Te, Bi at 1.7 Å", "AgCl(111) is made neutral by a partly filled outer plane, and ends, before relaxing and in 4 cells of its face, in Ag₂, Cl₄ at 1.6 Å"], "other_endings": [], "bonding": "shortest distance across 2.84 Å (Ag–Te, the film's atom first); contacts within 1.17 times their covalent radii and 0.7 Å of both atoms' shortest: Ag–Te 8.0 per nm² at 2.84–3.01 Å", "structure": {"cell_A": [[0.0, 7.609, 0.0], [-6.59, -3.805, 0.0], [0.0, 0.0, 67.2]], "symbols": "Te Bi Te Bi Te Te Bi Te Bi Te Te Bi Te Bi Te Te Bi Te Bi Te Te Bi Te Bi Te Te Bi Te Bi Te Te Bi Te Bi Te Te Bi Te Bi Te Te Bi Te Bi Te Ag Ag Cl Cl Cl Cl Ag Ag Ag Ag Cl Cl Cl Cl Ag Ag Ag Ag Cl Cl Cl Cl Ag Ag Ag Ag Cl Cl Cl Cl Ag Ag Ag Ag Cl Cl Cl Cl Ag Ag Ag Ag Cl Cl Cl Cl Ag Ag Ag Ag Cl Cl Cl Cl Ag Ag", "substrate_atoms": 45, "positions_from_the_learned_potential_A": [[-4.39, 0.0, 7.44], [-2.19, 1.27, 9.15], [-4.39, 2.54, 11.21], [-4.39, 0.0, 13.25], [-2.2, 1.27, 14.97], [-4.39, 2.54, 17.98], [-2.2, 3.8, 19.7], [-2.2, 1.27, 21.74], [-4.39, 2.54, 23.78], [-2.2, 3.8, 25.5], [-2.2, 1.27, 28.51], [-4.39, 2.54, 30.23], [-4.39, -0.01, 32.3], [-2.27, 1.2, 34.32], [-4.42, 2.53, 36.06], [-6.58, -3.8, 7.44], [-4.39, -2.53, 9.15], [-6.59, -1.26, 11.21], [-6.59, -3.8, 13.25], [-4.39, -2.54, 14.97], [-6.59, -1.27, 17.98], [-4.39, -0.0, 19.7], [-4.39, -2.54, 21.74], [-6.59, -1.27, 23.78], [-4.39, -0.0, 25.5], [-4.39, -2.54, 28.51], [-0.0, 2.54, 30.23], [-0.02, -0.0, 32.3], [-4.33, 5.1, 34.3], [-6.58, -1.29, 35.97], [-2.19, 3.81, 7.44], [-6.58, 1.27, 9.15], [-2.19, -1.26, 11.21], [-2.2, 3.8, 13.25], [-0.0, 5.07, 14.97], [-2.2, -1.27, 17.98], [-0.0, -0.0, 19.7], [-0.0, 5.07, 21.74], [-2.2, -1.27, 23.78], [-0.0, -0.0, 25.5], [-6.59, 1.27, 28.51], [-2.2, -1.27, 30.23], [-2.19, 3.8, 32.27], [-0.06, 5.18, 34.3], [-2.22, -1.26, 36.09], [-4.38, -1.31, 59.57], [-4.38, 2.41, 59.58], [-0.12, 2.5, 58.97], [-0.12, 6.31, 58.97], [-2.79, 4.37, 59.68], [-2.74, 0.57, 59.76], [-2.35, -1.32, 57.55], [-2.36, 2.47, 57.55], [-5.52, 0.59, 57.54], [-5.52, 4.39, 57.55], [-4.44, -1.31, 55.87], [-4.44, 2.5, 55.87], [-1.19, 4.39, 55.81], [-1.19, 0.59, 55.81], [-0.08, 6.3, 54.18], [-0.08, 2.49, 54.18], [-3.37, 0.59, 54.18], [-3.37, 4.39, 54.18], [-2.27, 6.3, 52.54], [-2.27, 2.49, 52.54], [-5.57, 0.59, 52.54], [-5.57, 4.39, 52.54], [-4.47, 2.49, 50.89], [-4.47, -1.31, 50.89], [-1.18, 0.59, 50.89], [-1.18, 4.39, 50.89], [-0.08, 6.3, 49.24], [-0.08, 2.49, 49.24], [-3.37, 0.59, 49.24], [-3.37, 4.39, 49.24], [-2.27, 2.49, 47.59], [-2.27, 6.3, 47.59], [-5.57, 4.39, 47.59], [-5.57, 0.59, 47.59], [-4.47, 2.49, 45.94], [-4.47, -1.31, 45.94], [-1.18, 0.59, 45.94], [-1.18, 4.39, 45.94], [-0.08, 2.49, 44.29], [-0.08, 6.3, 44.29], [-3.37, 4.39, 44.29], [-3.37, 0.59, 44.29], [-2.28, 2.5, 42.71], [-2.25, 6.3, 42.7], [-5.56, 4.38, 42.65], [-5.56, 0.62, 42.66], [-4.37, -1.29, 40.96], [-4.44, 2.52, 40.91], [-1.33, 4.5, 40.96], [-1.27, 0.51, 40.97], [-0.17, 2.54, 39.64], [-0.11, 6.3, 39.25], [-3.43, 4.44, 39.29], [-3.37, 0.63, 39.32], [-5.53, 0.47, 37.92], [-5.63, -3.08, 37.93]], "relaxed_positions_A": [[-4.39, 0.0, 7.44], [-2.19, 1.27, 9.15], [-4.39, 2.54, 11.21], [-4.39, 0.0, 13.25], [-2.2, 1.27, 14.97], [-4.39, 2.54, 17.98], [-2.2, 3.8, 19.7], [-2.2, 1.27, 21.74], [-4.39, 2.54, 23.78], [-2.2, 3.8, 25.5], [-2.2, 1.27, 28.51], [-4.39, 2.54, 30.23], [-4.4, 0.0, 32.28], [-2.26, 1.21, 34.33], [-4.42, 2.54, 36.08], [-6.58, -3.8, 7.44], [-4.39, -2.53, 9.15], [-6.59, -1.26, 11.21], [-6.59, -3.8, 13.25], [-4.39, -2.54, 14.97], [-6.59, -1.27, 17.98], [-4.39, 0.0, 19.7], [-4.39, -2.54, 21.74], [-6.59, -1.27, 23.78], [-4.39, 0.0, 25.5], [-4.39, -2.54, 28.51], [0.0, 2.54, 30.23], [-0.0, -0.0, 32.29], [-4.34, 5.1, 34.31], [-6.57, -1.29, 35.99], [-2.19, 3.81, 7.44], [-6.58, 1.27, 9.15], [-2.19, -1.26, 11.21], [-2.2, 3.8, 13.25], [0.0, 5.07, 14.97], [-2.2, -1.27, 17.98], [0.0, 0.0, 19.7], [0.0, 5.07, 21.74], [-2.2, -1.27, 23.78], [0.0, 0.0, 25.5], [-6.59, 1.27, 28.51], [-2.2, -1.27, 30.23], [-2.19, 3.79, 32.26], [-0.04, 5.17, 34.31], [-2.21, -1.26, 36.1], [-4.38, -1.29, 59.53], [-4.39, 2.43, 59.54], [-0.13, 2.52, 58.93], [-0.13, 6.33, 58.93], [-2.8, 4.39, 59.64], [-2.75, 0.59, 59.71], [-2.36, -1.31, 57.5], [-2.36, 2.48, 57.51], [-5.53, 0.61, 57.5], [-5.53, 4.41, 57.5], [-4.45, -1.29, 55.82], [-4.45, 2.51, 55.82], [-1.2, 4.41, 55.76], [-1.2, 0.61, 55.76], [-0.09, 6.31, 54.14], [-0.09, 2.51, 54.14], [-3.38, 0.61, 54.14], [-3.38, 4.41, 54.14], [-2.28, 6.31, 52.49], [-2.28, 2.51, 52.49], [-5.58, 0.61, 52.49], [-5.58, 4.41, 52.49], [-4.48, 2.51, 50.84], [-4.48, -1.3, 50.84], [-1.18, 0.61, 50.84], [-1.18, 4.41, 50.84], [-0.09, 6.31, 49.19], [-0.09, 2.51, 49.19], [-3.38, 0.61, 49.19], [-3.38, 4.41, 49.19], [-2.28, 2.51, 47.55], [-2.28, 6.31, 47.55], [-5.58, 4.41, 47.55], [-5.58, 0.61, 47.55], [-4.48, 2.51, 45.9], [-4.48, -1.3, 45.9], [-1.18, 0.61, 45.9], [-1.18, 4.41, 45.9], [-0.09, 2.51, 44.25], [-0.09, 6.31, 44.25], [-3.38, 4.41, 44.25], [-3.38, 0.61, 44.25], [-2.29, 2.51, 42.64], [-2.28, 6.32, 42.64], [-5.57, 4.39, 42.57], [-5.57, 0.63, 42.57], [-4.39, -1.28, 40.94], [-4.42, 2.52, 40.87], [-1.28, 4.49, 40.99], [-1.25, 0.54, 40.99], [-0.18, 2.53, 39.58], [-0.14, 6.31, 39.19], [-3.37, 4.44, 39.23], [-3.34, 0.61, 39.25], [-5.54, 0.48, 37.96], [-5.61, -3.07, 37.98]], "largest_force_eV_per_A": 0.01}, "notes_on_the_results": {"warnings": ["Spin–orbit coupling may close or invert Bi₂Te₃'s gap, so its edges may be out by a few tenths of an eV.", "AgCl's bare levels, and so the dipole, are those of its partly filled plane, and may be far from a real surface's. So may the line-up, where the crystals hardly bond.", "The gap is broken only by edges that were corrected afterwards, with no charge allowed to follow.", "Alone, the slab of AgCl has rearranged, moving an atom of Cl by 1.6 Å. Its bare levels are that slab's, and the work is measured against it.", "The comparison with measurements had no search of the whole zone, and took every spin–orbit shift from r²SCAN, so it doesn't test how the edges of Bi₂Te₃ are found here."]}, "run_times": ["structure search with the learned potential PET-MAD and D3 (101 atoms): 137 s on 16 vCPUs (Intel Xeon).", "r²SCAN+rVV10 potentials and edges of a bulk crystal in our DFT code, 2 runs (2 to 5 atoms): 7 s each on 16 vCPUs (AMD EPYC, Intel Xeon).", "HSE06 band edges of a bulk crystal in our DFT code, 2 runs (2 to 5 atoms): 9 to 10 s each on 16 vCPUs (AMD EPYC, Intel Xeon).", "r²SCAN+rVV10 relaxation of a slab in our DFT code, 3 runs (45 to 101 atoms): 73 to 722 s each on 16 vCPUs (Intel Xeon).", "r²SCAN+rVV10 single point of a slab in our DFT code, 3 runs (45 to 101 atoms): 99 to 355 s each on 16 vCPUs (Intel Xeon).", "HSE06 band edges of Bi₂Te₃, at listed points and over the zone, in our DFT code (5 atoms): 14 s on 16 vCPUs (AMD EPYC).", "HSE06 band edges of Bi₂Te₃ over the zone, without and with spin–orbit coupling, each started from r²SCAN, in our DFT code (5 atoms): 174 s on 16 vCPUs (Intel Xeon).", "HSE06 band edges of AgCl, at listed points and over the zone, in our DFT code (2 atoms): 8 s on 16 vCPUs (AMD EPYC)."]}